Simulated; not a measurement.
{"series": "Wet etching by HF₂⁻, with 6 further water molecules: Si(SiH₃)–SiH₃, with H or F on the centre", "what_changes": "the number of F groups on the centre", "about": "These values are gathered from the members' own records, and the series may have further members that aren't given here. A pair of members is compared in the methods that have both. The methods disagree on it if two put it in opposite orders, each by more than any stated margin, and it's otherwise too close to tell if one is within that margin. Signs are counted likewise. A percentage is null where the mean size is within the margin. Agreement between methods doesn't show that they're right.", "quantities": [{"quantity": "the free-energy barrier at 25 °C, in kJ/mol, as the largest rise from the separate reactants, their complex or an intermediate", "methods_and_checks": ["Each cluster is a free molecule, whose name gives the bond that breaks after a dash, or as atoms 1 and 2 of its SMILES, and one step's rate isn't a film's etch rate. The functionals' values are def2-TZVPD single points by PySCF 2.15.1, in SMD water unless another continuum is named, on B3LYP-D4's structures, which a learned potential proposed, and with B3LYP-D4's vibrations. Any CCSD(T) is Psi4 1.11's DLPNO, with MP2's correction to the basis limit and ωB97M-V's solvation. The separate reactants are the cluster alone, and the etchant with its waters, each at 1 mol/L but for water, which is pure. Every method's barrier is along the path whose top is the lowest found by ωB97M-V, though it may start from a minimum beside that path, and every method's highest free energy is on that same path, which needn't be the lowest by the other methods. These calculations missed their check against measurements. ωB97M-V's barriers are 13 kJ/mol (17%) off on average for molecules in water, and order 49 of 53 clearly different pairs rightly, but its differences are about as far off as the measured ones are large. Against films' etch rates it's 27 kJ/mol (30%) off for Si, Ge and their compounds, and 44 (54%) too low for metals' oxides. It orders only 24 of 35 clear pairs of films rightly, and wrongly makes nitride faster than silica in dilute HF, and Ge slower than Si in H₂O₂."], "members": [{"member": "SiH₂(SiH₃)–SiH₃", "note": "Associative. Its record lists a doubt.", "ωB97M-V": 111.5, "PBE0-D3(BJ)": 118.3, "r²SCAN-D4": 119.6, "LC-ωPBE-D3(BJ)": 128.3, "ωB97M-V in C-PCM": 112.4}, {"member": "Si(SiH₃)F₂–SiH₃", "note": "Associative. Its record lists a doubt.", "ωB97M-V": 41.1, "PBE0-D3(BJ)": 55.1, "r²SCAN-D4": 47.2, "LC-ωPBE-D3(BJ)": 65.9, "ωB97M-V in C-PCM": 51.2}], "agreement": {"margin": 4.0, "all methods": {"on_each_member's_sign": {"agree": 2, "disagree": 0}, "on_each_pair's_order": {"agree": 1, "disagree": 0}}, "PBE0-D3(BJ) against ωB97M-V": {"on_each_member's_sign": {"agree": 2, "disagree": 0}, "on_each_pair's_order": {"agree": 1, "disagree": 0}, "mean_difference": 10.4, "mean_absolute_difference_as_percent_of_the_mean_size": 13.6, "mean_absolute_difference_in_changes_between_members_as_percent_of_their_mean_size": 10.2}, "r²SCAN-D4 against ωB97M-V": {"on_each_member's_sign": {"agree": 2, "disagree": 0}, "on_each_pair's_order": {"agree": 1, "disagree": 0}, "mean_difference": 7.1, "mean_absolute_difference_as_percent_of_the_mean_size": 9.3, "mean_absolute_difference_in_changes_between_members_as_percent_of_their_mean_size": 2.8}, "LC-ωPBE-D3(BJ) against ωB97M-V": {"on_each_member's_sign": {"agree": 2, "disagree": 0}, "on_each_pair's_order": {"agree": 1, "disagree": 0}, "mean_difference": 20.8, "mean_absolute_difference_as_percent_of_the_mean_size": 27.3, "mean_absolute_difference_in_changes_between_members_as_percent_of_their_mean_size": 11.4}, "ωB97M-V in C-PCM against ωB97M-V": {"on_each_member's_sign": {"agree": 2, "disagree": 0}, "on_each_pair's_order": {"agree": 1, "disagree": 0}, "mean_difference": 5.5, "mean_absolute_difference_as_percent_of_the_mean_size": 7.2, "mean_absolute_difference_in_changes_between_members_as_percent_of_their_mean_size": 13.1}}}, {"quantity": "the path's highest free energy above the separate reactants at 25 °C, in kJ/mol", "methods_and_checks": ["Each cluster is a free molecule, whose name gives the bond that breaks after a dash, or as atoms 1 and 2 of its SMILES, and one step's rate isn't a film's etch rate. The functionals' values are def2-TZVPD single points by PySCF 2.15.1, in SMD water unless another continuum is named, on B3LYP-D4's structures, which a learned potential proposed, and with B3LYP-D4's vibrations. Any CCSD(T) is Psi4 1.11's DLPNO, with MP2's correction to the basis limit and ωB97M-V's solvation. The separate reactants are the cluster alone, and the etchant with its waters, each at 1 mol/L but for water, which is pure. Every method's barrier is along the path whose top is the lowest found by ωB97M-V, though it may start from a minimum beside that path, and every method's highest free energy is on that same path, which needn't be the lowest by the other methods. These calculations missed their check against measurements. ωB97M-V's barriers are 13 kJ/mol (17%) off on average for molecules in water, and order 49 of 53 clearly different pairs rightly, but its differences are about as far off as the measured ones are large. Against films' etch rates it's 27 kJ/mol (30%) off for Si, Ge and their compounds, and 44 (54%) too low for metals' oxides. It orders only 24 of 35 clear pairs of films rightly, and wrongly makes nitride faster than silica in dilute HF, and Ge slower than Si in H₂O₂."], "members": [{"member": "SiH₂(SiH₃)–SiH₃", "ωB97M-V": 111.5, "PBE0-D3(BJ)": 118.3, "r²SCAN-D4": 119.6, "LC-ωPBE-D3(BJ)": 128.3, "ωB97M-V in C-PCM": 112.4}, {"member": "Si(SiH₃)F₂–SiH₃", "ωB97M-V": 41.1, "PBE0-D3(BJ)": 55.1, "r²SCAN-D4": 47.2, "LC-ωPBE-D3(BJ)": 65.9, "ωB97M-V in C-PCM": 51.2}], "agreement": {"margin": 4.0, "all methods": {"on_each_member's_sign": {"agree": 2, "disagree": 0}, "on_each_pair's_order": {"agree": 1, "disagree": 0}}, "PBE0-D3(BJ) against ωB97M-V": {"on_each_member's_sign": {"agree": 2, "disagree": 0}, "on_each_pair's_order": {"agree": 1, "disagree": 0}, "mean_difference": 10.4, "mean_absolute_difference_as_percent_of_the_mean_size": 13.6, "mean_absolute_difference_in_changes_between_members_as_percent_of_their_mean_size": 10.2}, "r²SCAN-D4 against ωB97M-V": {"on_each_member's_sign": {"agree": 2, "disagree": 0}, "on_each_pair's_order": {"agree": 1, "disagree": 0}, "mean_difference": 7.1, "mean_absolute_difference_as_percent_of_the_mean_size": 9.3, "mean_absolute_difference_in_changes_between_members_as_percent_of_their_mean_size": 2.8}, "LC-ωPBE-D3(BJ) against ωB97M-V": {"on_each_member's_sign": {"agree": 2, "disagree": 0}, "on_each_pair's_order": {"agree": 1, "disagree": 0}, "mean_difference": 20.8, "mean_absolute_difference_as_percent_of_the_mean_size": 27.3, "mean_absolute_difference_in_changes_between_members_as_percent_of_their_mean_size": 11.4}, "ωB97M-V in C-PCM against ωB97M-V": {"on_each_member's_sign": {"agree": 2, "disagree": 0}, "on_each_pair's_order": {"agree": 1, "disagree": 0}, "mean_difference": 5.5, "mean_absolute_difference_as_percent_of_the_mean_size": 7.2, "mean_absolute_difference_in_changes_between_members_as_percent_of_their_mean_size": 13.1}}}]}